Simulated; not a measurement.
{"series": "Core-level shifts of Rh in wurtzite GaN", "what_changes": "its site, its partner and the charge", "about": "These values are gathered from the members' own records, and the series may have further members that aren't given here. A pair of members is compared in the methods that have both. The methods disagree on it if two put it in opposite orders, each by more than any stated margin, and it's otherwise too close to tell if one is within that margin. Signs are counted likewise. A percentage is null where the mean size is within the margin. Agreement between methods doesn't show that they're right.", "quantities": [{"quantity": "its Rh 3d shift, against the line of Rh_i(-1) in the same crystal, in eV", "methods_and_checks": ["Each is a ΔSCF shift in VASP, with a whole core hole, on r²SCAN's structure in a cell of 156 sites, and is positive for a higher binding energy. A small v is a vacancy. This method missed its lab check: r²SCAN's shifts of hosts' atoms were a mean 56% off those measured for the same bonds at surfaces, at interfaces and in films, mostly too large at charged defects and too small at neutral ones, and its shifts of guests were 89% off. That of Si–H in silicon had the wrong sign, and no metal's line was checked."], "members": [{"member": "Rh_Ga(+2)", "note": "The Rh has 4 N at 1.92 to 1.95 Å. With the hole the far atoms feel only part of the charge that they do of a hole in the perfect crystal (56% in r²SCAN and 52% in PBEsol). So some charge may have fallen towards that hole, or another final state may lie close by, and this shift is less sure.", "r²SCAN": 5.84, "HSE06": 6.62, "PBEsol": 5.31}, {"member": "Rh_i(+3)", "note": "The Rh has 6 N at 2.15 to 2.21 Å and 6 Ga at 2.32 to 2.76 Å. With the hole the far atoms feel only part of the charge that they do of a hole in the perfect crystal (66% in r²SCAN and 61% in PBEsol). So some charge may have fallen towards that hole, or another final state may lie close by, and this shift is less sure.", "r²SCAN": 5.3, "HSE06": 5.99, "PBEsol": 4.92}], "agreement": {"margin": 0.1, "all methods": {"on_each_member's_sign": {"agree": 2, "disagree": 0}, "on_each_pair's_order": {"agree": 1, "disagree": 0}}, "HSE06 against r²SCAN": {"on_each_member's_sign": {"agree": 2, "disagree": 0}, "on_each_pair's_order": {"agree": 1, "disagree": 0}, "mean_difference": 0.735, "mean_absolute_difference_as_percent_of_the_mean_size": 13.2, "mean_absolute_difference_in_changes_between_members_as_percent_of_their_mean_size": 16.7}, "PBEsol against r²SCAN": {"on_each_member's_sign": {"agree": 2, "disagree": 0}, "on_each_pair's_order": {"agree": 1, "disagree": 0}, "mean_difference": -0.455, "mean_absolute_difference_as_percent_of_the_mean_size": 8.2, "mean_absolute_difference_in_changes_between_members_as_percent_of_their_mean_size": 27.8}}}]}